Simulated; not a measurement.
{"film": "amorphous InGaZnO₄", "defect": "one F in place of an O", "series": "F atoms in place of O in amorphous InGaZnO₄, from site to site", "method": "Plane-wave PAW DFT in our DFT code, at the one k-point (¼, ¼, ¼) and at the film's own fixed lattice. r²SCAN found the structures, with the middle of a smooth cutoff at 330 eV in the searches and then at 540 eV. HSE06, DD-PBE0 and HISS are single points at those structures, at 510 eV. DD-PBE0 has 1/ε∞ = 0.276 of exact exchange, by the film's calculated ε∞, and HISS is a double range-separated hybrid. An even number of electrons was relaxed without spin, and then tested for a lower magnetic state in r²SCAN, but not in the hybrids. \"HSE06, relaxed\" is no single point, but has each structure converged again in HSE06. At each charge DFT relaxed starting structures about the site. Where a first round of those gave a form of the wanted sort, with an even number of electrons, a learned potential proposed more. The lowest form of that sort was taken, which needn't be the lowest in the cell. Where hops were searched, it then settled, step by step, into any lower minimum that it reaches with its charge kept, either over less than 0.2 eV or, if that minimum is no hop away, by a way no higher than its lowest hop. The film wasn't annealed about it. At +1 it's the ion F⁻ at the chosen O's site, or within 2.5 Å of it. At −1, r²SCAN searched for a form that traps two further electrons on metals, of which one lies within 4.2 Å of that site or of the ion. Where there is none, or the level (+1/−1) lies over the conduction edge, it's a shallow donor as far as this search shows, and any such trap is at most metastable. Its starts had the ion at or beside its site, so that form and level are for an ion that has had no time to diffuse away. Parting into a neutral vacancy and a distant ion is often lower, and is estimated apart, where both were calculated. That adds the vacancy's formation energy to that of the added ion that is its cell's lowest in r²SCAN, with no interaction or barrier. Charge 0 wasn't searched, since all three traps of one electron that we tested gave it to the band in a larger cell. A hop moves the defect by over 1.5 Å, or changes which anions are bonded to each other. It keeps its charge all the way, and in r²SCAN has a barrier back of at least 0.15 eV. Ways on which the charge leaves for a band weren't aimed at, and don't count. A move of under 2.5 Å counts only if the ion both loses a metal and gains one. Changing places with an O was hardly searched. A hop may only cross the void that it's in, and leaving that can take several times as much, so the lowest doesn't show how mobile it is. Its hops were aimed at places between the film's atoms. Most leave its own site vacant, though an O may move in. Those by way of a second vacancy, which may be far lower, weren't searched. A hop's barrier is r²SCAN's highest saddle over the start, with no zero-point energy or correction for images. Where it has several, those within 0.1 eV of that one were tested too, and some lower ones, as where its prefactor is large. Its rate adds the waiting time over any of them that lengthens the wait by a quarter or more in some method. An untested one may still be the slowest. A rate is along that one way, and counts no time in any minimum but the start. A hop's end may fall further. A single hop may be undone, so these aren't the activation energies of diffusion. Climbing-image nudged elastic bands (NEBs) ran towards the likeliest neighbouring minima. A saddle was sought at each hump, and any that converged was relaxed down both sides, until saddles, or NEBs with no hump, joined the two ends, or a few rounds had run. The lowest hops found are given, with each sort of end in turn. Rates are from harmonic transition-state theory with quantum modes and no thermal expansion, times Skodje and Truhlar's tunnelling factor for a parabolic barrier. A prefactor is one saddle's rate divided by exp(−barrier/kT), so it includes the zero-point energy, which the barrier leaves out. Every method's rate has r²SCAN's prefactor, in which any other mode within 15 cm⁻¹ of zero counts as 15. The modes are the whole cell's, at the lower cutoff. Structures and charges are r²SCAN's. A way that was still unjoined after a few rounds of NEBs was dropped, unless those put it under every joined hop, in which case more were run. In, Ga and Zn count as bonded to O, F or N within 2.65, 2.35 and 2.5 Å, and to Cl within 0.35 more. Two anions are bonded within 2.1 Å, or 2.3 with Cl. A metal's count of O leaves out an added O₂. Its bond to O is broken or made if it passes that length by 0.15 Å on both sides.", "film's_making": "The film is modelled by 8 cubic, periodic and stoichiometric cells of 168 atoms, with no surface and no hydrogen of their own. A learned potential cooled each from a melt, at 10 K/ps from 1,900 to 700 K, at no pressure. r²SCAN relaxed the cells to zero pressure, though a cube keeps a shear stress of about 1 GPa, and aged them: it put a vacancy (neutral, and +2) or a proton at each O, or a hydride beside each metal atom, relaxed, undid that and relaxed again, and kept any form that was over 0.04 eV lower with no O–O or metal–metal bond. A wider search can still find lower ones. A sputtered or ALD film isn't made so, and its structure may differ.", "known_errors": "At 14 sites of seven such defects in two compositions, r²SCAN's search was repeated with about twice the starts and paths. Two, of F and Cl in an O's place, found lower starts and hadn't ended. Of the others' 14 lowest barriers, eight stayed within 0.05 eV, and six fell, by 3 to 23%, so a lower hop is often missed. Converged again in cells four times as large, in r²SCAN at the lower cutoff, 13 barriers moved by 0.06 eV (root mean square; 4% of their mean), and one of them by about 20%. Another, which moves 26 atoms, didn't converge there. At the same structures, 94 r²SCAN barriers, none of them O₂'s, differed in VASP by 0.05 eV (root mean square; 4% of their mean), and the oxide ion's by 9%. Against the RPA at the same structures, 131 barriers of F, Cl, N₂ and the oxide ion differed by 8% in r²SCAN, 4% in HSE06, 5% in DD-PBE0 and 14% in HISS (root mean squares, over their mean of 1.3 eV). These defects' prefactors weren't tested, and nor was the harmonic approximation.", "lab_check": "We know of no measured barrier or rate that is surely this defect's, so these values are unchecked.", "cell": {"atoms": "In24 Ga24 Zn24 O96", "side_Å": 12.85, "film's_density_g/cm³": 5.84}, "site": "cell 7, site 117 (InGaZn), an O that was chosen at random, apart from its cell's others", "charges": [{"charge": "+1", "start": {"it_is": "a fluoride ion", "its_anions": [{"atom": "F", "its_metals_(and_how_many_O_each_has)": "Ga at 1.85 Å (3 O), In at 2.33 Å (4 O), Zn at 2.44 Å (4 O)", "Bader_charge_e": -0.8}]}, "search": "36 relaxations at neighbouring places, 23 NEBs and 21 saddles, some of which may be the same", "hops": [{"hop": "F moves to another place", "its_move_Å": 2.15, "its_metals": {"kept": "Ga", "lost": "InZn", "gained": "GaZn"}, "from_its_site_at_the_start_and_the_end_Å": [0.4, 2.4], "an_O_ends_within_1_Å_of_where_it_was": true, "saddles_on_the_way": 4, "film's_change": {"furthest_move": "O by 2.42 Å", "move_over_0.5_Å": "16 O, 1 F, 5 Zn and 1 In", "bonds_broken": "5 In–O, 1 Ga–O and 6 Zn–O", "bonds_made": "5 In–O, 5 Ga–O and 6 Zn–O"}, "saddle": {"its_unstable_mode_moves_most": "F", "its_anions": [{"atom": "F", "its_metals_(and_how_many_O_each_has)": "Zn at 2.10 Å (4 O), In at 2.17 Å (5 O), In at 2.60 Å (4 O)", "Bader_charge_e": -0.81}], "atoms_within_3.5_Å_of_the_moving_F_xyz": "F 0.00 0.00 0.00; Zn 1.12 -1.52 -0.93; In -1.74 -0.13 -1.29; O 2.35 -0.53 0.25; Ga 1.64 0.26 1.78; O -1.56 1.89 -0.27; In 0.38 2.41 -0.90; O 0.03 -0.95 -2.45; O 0.06 1.03 2.48; O -2.58 -0.93 0.47; O 0.24 -3.15 0.34; O 1.55 1.65 -2.35; In -2.73 1.43 1.37", "imaginary_wavenumber_cm⁻¹": 105}, "end": {"it_is": "a fluoride ion", "its_anions": [{"atom": "F", "its_metals_(and_how_many_O_each_has)": "Zn at 2.01 Å (3 O), Ga at 2.02 Å (5 O), Ga at 2.34 Å (4 O)", "Bader_charge_e": -0.8}]}, "end_over_the_start_eV": {"r²SCAN": -0.3, "HSE06": -0.08, "DD-PBE0": -0.02, "HISS": 0.31, "HSE06, relaxed": -0.08}, "barrier_eV": {"r²SCAN": 1.09, "HSE06": 1.23, "DD-PBE0": 1.27, "HISS": 1.45, "HSE06, relaxed": 1.25}, "barrier's_range_across_methods": {"eV": 0.36, "percent_of_their_mean": 29}, "zero-point_change_eV": -0.06, "rates": {"100 °C": {"prefactor_THz": 23.0, "log10_of_the_rate_per_second": {"r²SCAN": -1.3, "HSE06": -3.3, "DD-PBE0": -3.7, "HISS": -6.2, "HSE06, relaxed": -3.5}, "range_in_decades": 4.9}, "250 °C": {"prefactor_THz": 18.0, "log10_of_the_rate_per_second": {"r²SCAN": 2.8, "HSE06": 1.4, "DD-PBE0": 1.1, "HISS": -0.7, "HSE06, relaxed": 1.2}, "range_in_decades": 3.5}, "400 °C": {"prefactor_THz": 16.0, "log10_of_the_rate_per_second": {"r²SCAN": 5.1, "HSE06": 4.0, "DD-PBE0": 3.7, "HISS": 2.4, "HSE06, relaxed": 3.9}, "range_in_decades": 2.7}}, "notes": ["Much of the cell rearranges on the way, so its barrier and prefactor may depend strongly on the cell's size."]}], "barriers_of_the_other_hops_that_were_found,_in_r²SCAN_at_the_lower_cutoff_eV": [2.27, 2.37, 2.74, 3.0], "notes": ["The search also has a saddle that r²SCAN converged from a structure to which HSE06 had carried a higher one.", "While its hops were searched, it settled 0.06 eV under the first search's lowest form, in r²SCAN, and they start from there.", "r²SCAN's search also met a minimum 0.29 eV under the start, with the defect 2.1 Å away and 23 of the atoms moved by over 0.5 Å. That may be a gain of the film's own."]}], "note_on_the_runs": "A run of rough relaxations has up to four, with the time of all and the steps of the longest.", "run_times": ["rough r²SCAN relaxations of a search, in our DFT code, 10 runs (168 atoms): 345 to 1,447 s each on 4 vCPUs (AMD EPYC, AMD EPYC 9755, Intel Xeon).", "rough r²SCAN bands, with their saddles and descents, in our DFT code, 23 runs (168 atoms): 316 to 5,112 s each on 4 vCPUs (AMD EPYC, AMD EPYC 9755, Intel Xeon).", "r²SCAN saddle search and single point, in our DFT code, 2 runs (168 atoms): 248 to 284 s each on 8 vCPUs (AMD EPYC, AMD EPYC 9755).", "HSE06 saddle search and single point, in our DFT code, 2 runs (168 atoms): 28 to 46 s each on one H100.", "a rough r²SCAN saddle and its descents, in our DFT code (168 atoms): 4,798 s on 4 vCPUs (Intel Xeon).", "single points in HSE06, DD-PBE0, HISS, with the search for lower states, in our DFT code, 2 runs (168 atoms): 39 to 51 s each on one H100.", "r²SCAN relaxation and single point, in our DFT code (168 atoms): 225 s on 8 vCPUs (AMD EPYC 9755).", "HSE06 relaxation and single point, in our DFT code (168 atoms): 30 s on one H100.", "the whole cell's rough r²SCAN force constants, by finite differences, in our DFT code, 2 runs (168 atoms): 197 to 254 s each on one H100."]}